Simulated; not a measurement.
{"material": "Pnma LaYO₃(001) on Fm-3m Rb₂Te(110)", "family": "junctions of semiconductors and insulators", "design": {"substrate": "Rb2Te", "film": "LaYO3", "fit": 1}, "method": "One abrupt interface between two stoichiometric slabs in vacuum, at 0 K, with the film strained to the substrate. Indices are on the axes of each space group's standard setting. Each crystal was relaxed beforehand in r²SCAN+rVV10 in VASP. The learned potential PET-MAD ranked its faces and endings, and with D3 chose the arrangement, and but for magnetic metals and some other magnets set the film's thinning and inner displacements and each slab's far face, which DFT holds as they are. r²SCAN+rVV10 in our DFT code (PAW, 480 eV, dipole correction) relaxed up to 6 Å on each side of the interface, and the same atoms of each slab alone, for up to three pairs of endings. The values are those of the pair with the highest work of separation less the cost of its two cuts, which is the potential's less what the bare slabs gain in DFT. Band edges are those of the unstrained bulk crystals in HSE06, plus any spin–orbit shift from r²SCAN in VASP, lined up by the atoms' potentials in each slab's middle, and followed to the interface along any field there.", "check_against_measurements": {"summary": "The valence offsets were compared with published measurements on 103 pairs, whatever face was measured, and the conduction offsets on 40, many of them derived from measured gaps. They were 0.91 and 0.93 eV off (root mean square). Half of the valence offsets were within 0.38 eV, but 19 missed by over 1 eV, and the worst by 3.9 eV. Sorted afterwards, those with a face that is said to be made neutral by a partly filled plane, or with a warning of a field, did no better than predicting no change, and those with a gap of over 6 eV were about 1.2 eV off. The work and the dipole are unchecked. About a fifth of the library was added after this comparison: most of its magnets, ordered alloys and semimetals, every crystal of over 24 atoms, and those with Pr, Nd or a noble gas.", "properties": {"valence offset": {"bar": "missed, with a mean error in a change of 0.92 eV, against a bar of 0.35 and 1.76 for predicting no change", "least_change_taken_as_resolved": "0.95 eV"}, "conduction offset": {"bar": "missed, with a mean error in a change of 0.70 eV, against a bar of 0.35 and 1.42 for predicting no change", "least_change_taken_as_resolved": "0.95 eV"}}}, "known_limit": "Our DFT code often warns that a k-mesh, which is shifted off Γ, lacks the crystal's symmetry. For 107 bulk crystals with that warning, the HSE06 gaps were within 0.1 eV of VASP's. Its effect on the slabs is untested.", "warnings": ["Nothing tests how far the two crystals would react in time, or whether this interface could be grown. Other faces, endings or oxygen contents can give very different values."], "substrate": {"formula": "Rb2Te", "space_group": "Fm-3m", "lattice_lengths_A": [8.488, 8.488, 8.488], "face": "(110)", "cells_in_the_ending": 1, "outer_planes_before_relaxing": "Rb₂Te, Rb₂Te at 3.0 Å", "on_the_relaxed_bare_face": "each element's outermost atom lies at a depth of 0.0 Å for Rb and 0.1 Å for Te", "hse06_gap_eV": 2.52, "r2scan_rvv10_gap_without_spin_orbit_coupling_eV": 2.21, "spin_orbit_coupling_included": true, "bare_ionisation_energy_eV": 4.19, "bare_electron_affinity_eV": 1.67}, "film": {"formula": "LaYO3", "space_group": "Pnma", "lattice_lengths_A": [6.075, 8.487, 5.868], "face": "(001)", "cells_in_the_ending": 1, "outer_planes_before_relaxing": "O₂, O at 0.4 Å, La₂Y₂ at 1.1 Å, O at 1.9 Å", "on_the_relaxed_bare_face": "each element's outermost atom lies at a depth of 0.0 Å for O, 0.6 Å for La and 0.9 Å for Y", "note": "The lattice lengths are the unstrained crystal's, and the bare levels the strained film's.", "hse06_gap_eV": 6.36, "r2scan_rvv10_gap_without_spin_orbit_coupling_eV": 4.99, "spin_orbit_coupling_included": true, "bare_ionisation_energy_eV": 5.95, "bare_electron_affinity_eV": -0.41}, "fit": "1 cell of LaYO₃(001) on 1 of Rb₂Te(110), with [100] along [1-10], in 50.9 Å² and 88 atoms; the film is strained by +0.0% and −1.2% in the plane and +0.5% along its normal", "values": {"valence_offset_eV": -1.15, "conduction_offset_eV": 2.69, "work_of_separation_J_per_m2": 0.73, "shortest_distance_across_A": 2.64, "interface_dipole_eV": 0.61, "alignment": "straddling (type I), with the lower conduction edge in Rb₂Te and the higher valence edge in Rb₂Te"}, "standard_errors": {}, "definitions": {"valence_offset_eV": "The film's valence edge less the substrate's.", "conduction_offset_eV": "The film's conduction edge less the substrate's.", "work_of_separation_J_per_m2": "The energy to part the interface into two relaxed slabs, with the film still strained.", "shortest_distance_across_A": "The shortest distance between an atom of the substrate and one of the film.", "interface_dipole_eV": "How far joining raises the film's levels against the substrate's, from where a common vacuum level puts them."}, "search": ["the learned potential PET-MAD, with D3's dispersion, relaxed 32 placings, and has a work of separation of 0.80 J/m² for this one", "Rb₂Te ends, before relaxing and in one cell of its face, in Rb₂Te, Rb₂Te at 3.0 Å", "LaYO₃ ends, before relaxing and in one cell of its face, in O₂, O at 0.4 Å, La₂Y₂ at 1.1 Å, O at 1.9 Å"], "other_endings": [], "bonding": "shortest distance across 2.64 Å (O–Rb, the film's atom first); contacts within 1.17 times their covalent radii and 0.7 Å of both atoms' shortest: O–Rb 3.9 per nm² at 2.64 Å, La–Te 2.0 per nm² at 3.54 Å, Y–Te 3.9 per nm² at 3.82 Å", "structure": {"cell_A": [[6.002, 0.0, 0.0], [0.0, 8.488, 0.0], [0.0, 0.0, 50.4]], "symbols": "Rb Rb Te Rb Rb Te Rb Rb Te Rb Rb Te Rb Rb Te Rb Rb Te O O O La Y Y La O O O O O O La Y Y La O O O O O O La Y Y La O O O O O O La Y Y La O O O O O O La Y Y La O O O O O O La Y Y La O O O O O O La Y Y La O O O", "substrate_atoms": 18, "positions_from_the_learned_potential_A": [[6.0, 6.22, 6.86], [6.0, 2.26, 6.86], [2.99, 4.24, 6.99], [3.0, 2.11, 9.88], [3.0, 6.38, 9.88], [5.99, 8.49, 9.76], [0.0, 6.37, 12.83], [0.0, 2.12, 12.83], [3.0, 4.24, 12.83], [3.0, 2.12, 15.84], [3.0, 6.37, 15.84], [0.0, 0.0, 15.84], [0.01, 6.38, 18.84], [0.02, 2.1, 18.84], [3.0, 4.24, 18.78], [3.06, 2.06, 21.65], [3.06, 6.4, 21.66], [0.02, 8.48, 22.08], [1.37, 2.28, 43.54], [1.38, 6.2, 43.54], [5.63, 8.48, 43.14], [2.33, 4.24, 42.83], [5.34, 6.38, 42.67], [5.34, 2.09, 42.67], [2.04, 8.48, 43.0], [4.7, 4.24, 42.63], [3.38, 1.47, 41.61], [3.38, 7.01, 41.6], [0.12, 1.84, 40.71], [0.13, 6.64, 40.71], [1.83, 4.24, 40.58], [4.82, 8.48, 39.93], [2.16, 6.38, 39.83], [2.16, 2.1, 39.83], [5.49, 4.24, 39.63], [2.47, 8.48, 39.04], [3.94, 2.74, 38.63], [3.94, 5.74, 38.63], [0.94, 2.74, 38.01], [0.95, 5.74, 38.01], [5.48, 8.48, 37.62], [2.42, 4.24, 36.95], [5.13, 6.36, 36.85], [5.13, 2.12, 36.85], [1.84, 8.48, 36.74], [4.78, 4.24, 36.07], [3.31, 1.5, 35.69], [3.32, 6.98, 35.68], [0.31, 1.5, 35.06], [0.32, 6.98, 35.06], [1.78, 4.24, 34.67], [4.84, 8.48, 34.0], [2.13, 6.36, 33.9], [2.13, 2.12, 33.9], [5.42, 4.24, 33.79], [2.48, 8.48, 33.12], [3.94, 2.74, 32.74], [3.94, 5.74, 32.74], [0.94, 2.74, 32.11], [0.95, 5.74, 32.11], [5.48, 8.48, 31.72], [2.42, 4.24, 31.05], [5.13, 6.36, 30.95], [5.13, 2.12, 30.95], [1.84, 8.48, 30.85], [4.78, 4.24, 30.17], [3.31, 1.5, 29.79], [3.32, 6.98, 29.78], [0.32, 1.49, 29.18], [0.33, 7.01, 29.19], [1.79, 4.24, 28.77], [4.85, 8.49, 28.1], [2.11, 6.36, 28.01], [2.11, 2.12, 28.01], [5.43, 4.23, 27.86], [2.49, 8.48, 27.28], [3.93, 2.72, 26.84], [3.93, 5.75, 26.84], [0.82, 2.73, 26.26], [0.82, 5.73, 26.27], [5.44, 8.48, 25.74], [2.44, 4.24, 25.24], [5.01, 6.35, 25.01], [5.01, 2.13, 25.0], [1.91, 8.49, 25.03], [4.75, 4.24, 24.36], [2.93, 1.89, 24.28], [2.93, 6.59, 24.29]], "relaxed_positions_A": [[6.0, 6.22, 6.86], [6.0, 2.26, 6.86], [2.99, 4.24, 6.99], [3.0, 2.11, 9.88], [3.0, 6.38, 9.88], [5.99, 8.49, 9.76], [0.0, 6.37, 12.83], [0.0, 2.12, 12.83], [3.0, 4.24, 12.83], [3.0, 2.12, 15.84], [3.0, 6.37, 15.84], [0.0, 0.0, 15.84], [0.01, 6.37, 18.87], [0.01, 2.11, 18.87], [3.01, 4.24, 18.75], [3.06, 2.07, 21.65], [3.06, 6.39, 21.66], [0.03, 8.48, 22.03], [1.37, 2.28, 43.56], [1.37, 6.2, 43.55], [5.62, 8.48, 43.16], [2.32, 4.24, 42.85], [5.33, 6.38, 42.69], [5.33, 2.09, 42.69], [2.03, 8.48, 43.02], [4.7, 4.24, 42.64], [3.37, 1.47, 41.62], [3.38, 7.01, 41.62], [0.11, 1.84, 40.72], [0.12, 6.64, 40.72], [1.82, 4.24, 40.59], [4.81, 8.48, 39.95], [2.16, 6.38, 39.85], [2.15, 2.1, 39.85], [5.48, 4.24, 39.64], [2.47, 8.48, 39.05], [3.94, 2.74, 38.65], [3.94, 5.74, 38.65], [0.94, 2.74, 38.02], [0.94, 5.74, 38.02], [5.48, 8.48, 37.64], [2.41, 4.24, 36.97], [5.13, 6.36, 36.86], [5.12, 2.12, 36.86], [1.83, 8.48, 36.76], [4.77, 4.24, 36.09], [3.31, 1.5, 35.7], [3.31, 6.98, 35.7], [0.3, 1.5, 35.07], [0.31, 6.98, 35.08], [1.77, 4.24, 34.69], [4.83, 8.48, 34.02], [2.12, 6.36, 33.91], [2.12, 2.12, 33.91], [5.41, 4.24, 33.81], [2.48, 8.48, 33.14], [3.94, 2.74, 32.75], [3.94, 5.74, 32.75], [0.94, 2.74, 32.13], [0.94, 5.74, 32.13], [5.48, 8.48, 31.74], [2.41, 4.24, 31.07], [5.13, 6.36, 30.96], [5.12, 2.12, 30.96], [1.83, 8.48, 30.86], [4.77, 4.24, 30.19], [3.31, 1.5, 29.8], [3.31, 6.98, 29.8], [0.3, 1.5, 29.18], [0.31, 6.98, 29.18], [1.8, 4.24, 28.77], [4.85, 8.48, 28.09], [2.11, 6.36, 28.03], [2.11, 2.12, 28.03], [5.43, 4.24, 27.88], [2.48, 8.48, 27.29], [3.94, 2.7, 26.85], [3.94, 5.77, 26.85], [0.82, 2.72, 26.28], [0.82, 5.75, 26.28], [5.43, 8.48, 25.73], [2.44, 4.24, 25.25], [5.01, 6.34, 25.03], [5.01, 2.14, 25.02], [1.91, 8.48, 25.03], [4.77, 4.24, 24.37], [2.92, 1.9, 24.29], [2.92, 6.57, 24.29]], "largest_force_eV_per_A": 0.048}, "run_times": ["structure search with the learned potential PET-MAD and D3 (88 atoms): 345 s on 16 vCPUs (AMD EPYC).", "r²SCAN+rVV10 potentials and edges of a bulk crystal in our DFT code, 2 runs (3 to 20 atoms): 4 to 8 s each on 16 vCPUs (AMD EPYC).", "HSE06 band edges of a bulk crystal in our DFT code (3 atoms): 5 s on 16 vCPUs (AMD EPYC).", "HSE06 band edges of a bulk crystal in our DFT code (20 atoms): 29 s on 60 vCPUs (AMD EPYC).", "r²SCAN+rVV10 relaxation of a slab in our DFT code, 3 runs (18 to 88 atoms): 22 to 178 s each on 16 vCPUs (AMD EPYC).", "r²SCAN+rVV10 single point of a slab in our DFT code, 3 runs (18 to 88 atoms): 11 to 122 s each on 16 vCPUs (AMD EPYC)."]}